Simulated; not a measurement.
{"material": "C2/m As₂Te₃(001) on Pnma YF₃(111)", "family": "junctions of semiconductors and insulators", "design": {"substrate": "YF3", "film": "As2Te3", "fit": 1}, "method": "One abrupt interface between two stoichiometric slabs in vacuum, at 0 K, with the film strained to the substrate. Indices are on the axes of each space group's standard setting. Each crystal was relaxed beforehand in r²SCAN+rVV10 in VASP. The learned potential PET-MAD ranked its faces and endings, and with D3 chose the arrangement, and but for magnetic metals and some other magnets set the film's thinning and inner displacements and each slab's far face, which DFT holds as they are. r²SCAN+rVV10 in our DFT code (PAW, 480 eV, dipole correction) relaxed up to 6 Å on each side of the interface, and the same atoms of each slab alone, for up to three pairs of endings. The values are those of the pair with the highest work of separation less the cost of its two cuts, which is the potential's less what the bare slabs gain in DFT. Band edges are those of the unstrained bulk crystals in HSE06, plus any spin–orbit shift from r²SCAN in VASP, lined up by the atoms' potentials in each slab's middle, and followed to the interface along any field there.", "check_against_measurements": {"summary": "The valence offsets were compared with published measurements on 103 pairs, whatever face was measured, and the conduction offsets on 40, many of them derived from measured gaps. They were 0.91 and 0.93 eV off (root mean square). Half of the valence offsets were within 0.38 eV, but 19 missed by over 1 eV, and the worst by 3.9 eV. Sorted afterwards, those with a face that is said to be made neutral by a partly filled plane, or with a warning of a field, did no better than predicting no change, and those with a gap of over 6 eV were about 1.2 eV off. The work and the dipole are unchecked. About a fifth of the library was added after this comparison: most of its magnets, ordered alloys and semimetals, every crystal of over 24 atoms, and those with Pr, Nd or a noble gas.", "properties": {"valence offset": {"bar": "missed, with a mean error in a change of 0.92 eV, against a bar of 0.35 and 1.76 for predicting no change", "least_change_taken_as_resolved": "0.95 eV"}, "conduction offset": {"bar": "missed, with a mean error in a change of 0.70 eV, against a bar of 0.35 and 1.42 for predicting no change", "least_change_taken_as_resolved": "0.95 eV"}}}, "known_limit": "An outer plane is only partly filled on YF₃(111) (which keeps F of a plane of F₂). Such a face's bare levels may be far from a real surface's, and so may the line-up where the crystals hardly bond. The comparison with measurements didn't count these among its partly filled polar planes. Our DFT code often warns that a k-mesh, which is shifted off Γ, lacks the crystal's symmetry. For 107 bulk crystals with that warning, the HSE06 gaps were within 0.1 eV of VASP's. Its effect on the slabs is untested.", "warnings": ["Spin–orbit coupling may close or invert As₂Te₃'s gap, which these edges don't allow for, so they may be out by a few tenths of an eV.", "Nothing tests whether the two crystals would react, or whether this interface could be grown. Other faces, endings or oxygen contents can give very different values."], "substrate": {"formula": "YF3", "space_group": "Pnma", "lattice_lengths_A": [6.37, 6.835, 4.34], "face": "(111)", "cells_in_the_ending": 1, "outer_planes_before_relaxing": "F, F₃ at 0.5 Å, YF₂ at 1.1 Å, Y at 1.4 Å", "hse06_gap_eV": 10.31, "r2scan_rvv10_gap_without_spin_orbit_coupling_eV": 8.72, "spin_orbit_coupling_included": true, "bare_ionisation_energy_eV": 10.43, "bare_electron_affinity_eV": 0.11}, "film": {"formula": "As2Te3", "space_group": "C2/m", "lattice_lengths_A": [14.653, 4.022, 10.022], "face": "(001)", "cells_in_the_ending": 1, "outer_planes_before_relaxing": "As, Te at 1.0 Å, Te at 1.5 Å, As at 3.0 Å", "note": "The lattice lengths are the unstrained crystal's, and the bare levels the strained film's.", "hse06_gap_eV": 0.67, "r2scan_rvv10_gap_without_spin_orbit_coupling_eV": 0.57, "spin_orbit_coupling_included": true, "bare_ionisation_energy_eV": 4.89, "bare_electron_affinity_eV": 4.22}, "fit": "2 cells of As₂Te₃(001) on 1 of YF₃(111), with [1-10] along [10-1], in 59.5 Å² and 156 atoms; the film is strained by +2.6% and −1.6% in the plane and −0.2% along its normal", "values": {"valence_offset_eV": 5.12, "conduction_offset_eV": -4.53, "work_of_separation_J_per_m2": 0.37, "shortest_distance_across_A": 2.82, "interface_dipole_eV": -0.42, "alignment": "straddling (type I), with the lower conduction edge in As₂Te₃ and the higher valence edge in As₂Te₃"}, "standard_errors": {}, "definitions": {"valence_offset_eV": "The film's valence edge less the substrate's.", "conduction_offset_eV": "The film's conduction edge less the substrate's.", "work_of_separation_J_per_m2": "The energy to part the interface into two relaxed slabs, with the film still strained.", "shortest_distance_across_A": "The shortest distance between an atom of the substrate and one of the film.", "interface_dipole_eV": "How far joining raises the film's levels against the substrate's, from where a common vacuum level puts them."}, "search": ["the learned potential PET-MAD, with D3's dispersion, relaxed 32 placings, and has a work of separation of 0.41 J/m² for this one", "YF₃ ends, before relaxing and in one cell of its face, in F, F₃ at 0.5 Å, YF₂ at 1.1 Å, Y at 1.4 Å", "As₂Te₃ ends, before relaxing and in one cell of its face, in As, Te at 1.0 Å, Te at 1.5 Å, As at 3.0 Å"], "other_endings": [], "bonding": "shortest distance across 2.82 Å (As–F, the film's atom first); contacts within 1.17 times their covalent radii and 0.7 Å of both atoms' shortest: As–Y 1.7 per nm² at 3.39 Å, Te–Y 1.7 per nm² at 3.39 Å", "structure": {"cell_A": [[7.708, 0.0, 0.0], [2.443, 7.719, 0.0], [0.0, 0.0, 64.0]], "symbols": "F F F F Y F F Y Y F F Y F F F F F F F F Y F F Y Y F F Y F F F F F F F F Y F F Y Y F F Y F F F F F F F F Y F F Y Y F F Y F F F F F F F F Y F F Y Y F F Y F F F F F F F F Y F F Y Y F F Y F F F F As Te Te As Te Te As Te Te As As Te Te As Te Te As Te Te As As Te Te As Te Te As Te Te As As Te Te As Te Te As Te Te As As Te Te As Te Te As Te Te As As Te Te As Te Te As Te Te As", "substrate_atoms": 96, "positions_from_the_learned_potential_A": [[3.55, 3.01, 7.5], [8.06, 5.27, 7.77], [5.99, 7.61, 8.07], [1.35, 1.55, 8.1], [1.57, 3.66, 8.55], [9.6, 7.42, 8.67], [3.41, 5.2, 8.57], [4.97, 3.54, 9.03], [4.04, 7.31, 9.18], [5.76, 5.55, 9.39], [7.2, 3.18, 9.32], [7.6, 6.91, 9.41], [5.39, 1.49, 9.78], [3.03, 2.95, 10.12], [8.95, 5.17, 10.18], [3.29, 0.2, 10.62], [0.93, 1.13, 10.7], [5.36, 3.68, 11.2], [3.67, 6.12, 11.22], [8.9, 7.48, 11.34], [6.76, 1.97, 11.69], [7.04, 5.76, 11.85], [8.6, 3.32, 11.89], [2.61, 1.8, 12.11], [9.2, 5.49, 12.42], [3.21, 3.95, 12.61], [4.8, 1.48, 12.72], [5.08, 5.28, 12.84], [5.33, 7.52, 13.16], [0.53, 1.19, 13.27], [6.51, 3.55, 13.38], [3.23, 6.2, 13.82], [8.61, 7.13, 13.91], [2.89, 2.06, 14.35], [8.87, 4.43, 14.45], [6.51, 5.81, 14.56], [4.32, 0.35, 14.87], [4.6, 4.14, 14.99], [6.17, 1.67, 15.1], [0.16, 0.14, 15.27], [6.79, 3.81, 15.63], [0.78, 2.27, 15.81], [4.8, 7.52, 15.91], [2.63, 3.6, 16.03], [2.89, 5.85, 16.34], [8.23, 7.24, 16.45], [4.06, 1.88, 16.55], [8.49, 4.54, 16.99], [6.17, 5.46, 17.09], [0.45, 0.4, 17.52], [6.43, 2.76, 17.63], [4.06, 4.14, 17.74], [4.32, 6.4, 18.05], [2.16, 2.48, 18.17], [3.72, 0.01, 18.27], [7.87, 6.19, 18.45], [4.35, 2.14, 18.81], [6.05, 0.61, 18.98], [2.35, 5.86, 19.08], [7.9, 1.93, 19.2], [8.15, 4.19, 19.51], [5.79, 5.57, 19.62], [1.62, 0.22, 19.73], [6.05, 2.87, 20.17], [3.72, 3.8, 20.26], [8.15, 6.45, 20.7], [3.98, 1.09, 20.81], [1.62, 2.47, 20.92], [1.88, 4.72, 21.22], [7.43, 0.81, 21.37], [3.74, 6.05, 21.46], [5.45, 4.52, 21.64], [1.91, 0.47, 21.97], [6.07, 6.67, 22.18], [7.63, 4.22, 22.27], [5.46, 0.31, 22.37], [5.76, 2.52, 22.72], [3.32, 3.9, 22.85], [9.31, 6.32, 22.88], [3.6, 1.16, 23.36], [1.25, 2.08, 23.46], [5.7, 4.83, 23.89], [3.94, 7.04, 23.98], [6.84, 0.81, 24.29], [7.12, 3.11, 24.54], [7.45, 6.81, 24.72], [8.96, 4.46, 24.63], [2.98, 2.72, 24.86], [9.68, 6.47, 25.06], [3.56, 4.83, 25.58], [5.12, 2.6, 25.37], [5.39, 6.35, 25.56], [3.2, 0.77, 25.93], [1.05, 2.45, 25.98], [6.66, 4.63, 26.24], [3.4, 7.09, 26.55], [9.08, 5.87, 56.5], [3.71, 5.15, 55.64], [7.45, 4.26, 55.06], [3.58, 7.35, 53.69], [5.97, 6.64, 52.59], [2.01, 5.7, 51.93], [4.42, 5.01, 50.84], [6.98, 4.21, 49.37], [4.2, 7.19, 48.92], [6.53, 6.48, 47.89], [2.22, 5.67, 46.62], [4.56, 4.96, 45.61], [8.28, 4.08, 45.14], [4.34, 7.13, 43.69], [6.77, 6.41, 42.6], [2.79, 5.53, 41.96], [5.21, 4.79, 40.87], [7.76, 4.0, 39.4], [4.99, 6.98, 38.95], [7.32, 6.26, 37.92], [3.01, 5.45, 36.66], [5.34, 4.75, 35.65], [0.13, 0.0, 35.17], [5.13, 6.92, 33.72], [7.55, 6.22, 32.64], [3.59, 5.3, 31.97], [5.96, 4.59, 30.83], [8.58, 3.78, 29.38], [5.89, 6.78, 28.86], [8.29, 6.12, 28.11], [7.85, 2.02, 56.5], [2.49, 1.29, 55.64], [6.23, 0.4, 55.06], [2.35, 3.49, 53.69], [4.75, 2.78, 52.59], [0.79, 1.84, 51.93], [3.2, 1.15, 50.84], [5.75, 0.35, 49.37], [2.98, 3.33, 48.92], [5.31, 2.62, 47.89], [1.0, 1.81, 46.62], [3.34, 1.11, 45.61], [7.06, 0.22, 45.14], [3.12, 3.27, 43.69], [5.54, 2.56, 42.6], [1.57, 1.67, 41.96], [3.99, 0.93, 40.87], [6.54, 0.14, 39.4], [3.77, 3.12, 38.95], [6.1, 2.41, 37.92], [1.79, 1.59, 36.66], [4.12, 0.89, 35.65], [1.35, 3.86, 35.17], [3.91, 3.06, 33.72], [6.32, 2.38, 32.61], [2.35, 1.45, 31.99], [4.79, 0.78, 30.92], [7.39, 0.03, 29.59], [4.57, 2.92, 28.97], [6.88, 2.18, 28.04]], "relaxed_positions_A": [[3.55, 3.01, 7.5], [8.06, 5.27, 7.77], [5.99, 7.61, 8.07], [1.35, 1.55, 8.1], [1.57, 3.66, 8.55], [9.6, 7.42, 8.67], [3.41, 5.2, 8.57], [4.97, 3.54, 9.03], [4.04, 7.31, 9.18], [5.76, 5.55, 9.39], [7.2, 3.18, 9.32], [7.6, 6.91, 9.41], [5.39, 1.49, 9.78], [3.03, 2.95, 10.12], [8.95, 5.17, 10.18], [3.29, 0.2, 10.62], [0.93, 1.13, 10.7], [5.36, 3.68, 11.2], [3.67, 6.12, 11.22], [8.9, 7.48, 11.34], [6.76, 1.97, 11.69], [7.04, 5.76, 11.85], [8.6, 3.32, 11.89], [2.61, 1.8, 12.11], [9.2, 5.49, 12.42], [3.21, 3.95, 12.61], [4.8, 1.48, 12.72], [5.08, 5.28, 12.84], [5.33, 7.52, 13.16], [0.53, 1.19, 13.27], [6.51, 3.55, 13.38], [3.23, 6.2, 13.82], [8.61, 7.13, 13.91], [2.89, 2.06, 14.35], [8.87, 4.43, 14.45], [6.51, 5.81, 14.56], [4.32, 0.35, 14.87], [4.6, 4.14, 14.99], [6.17, 1.67, 15.1], [0.16, 0.14, 15.27], [6.79, 3.81, 15.63], [0.78, 2.27, 15.81], [4.8, 7.52, 15.91], [2.63, 3.6, 16.03], [2.89, 5.85, 16.34], [8.23, 7.24, 16.45], [4.06, 1.88, 16.55], [8.49, 4.54, 16.99], [6.17, 5.46, 17.09], [0.45, 0.4, 17.52], [6.43, 2.76, 17.63], [4.06, 4.14, 17.74], [4.32, 6.4, 18.05], [2.16, 2.48, 18.17], [3.72, 0.01, 18.27], [7.87, 6.19, 18.45], [4.35, 2.14, 18.81], [6.05, 0.61, 18.98], [2.35, 5.86, 19.08], [7.9, 1.93, 19.2], [8.15, 4.19, 19.51], [5.79, 5.57, 19.62], [1.62, 0.22, 19.73], [6.05, 2.87, 20.17], [3.72, 3.8, 20.26], [8.15, 6.45, 20.7], [3.98, 1.09, 20.81], [1.62, 2.47, 20.91], [1.87, 4.72, 21.23], [7.42, 0.8, 21.36], [3.73, 6.05, 21.45], [5.43, 4.51, 21.64], [1.91, 0.47, 21.96], [6.06, 6.67, 22.16], [7.62, 4.22, 22.26], [5.45, 0.29, 22.39], [5.75, 2.51, 22.71], [3.31, 3.89, 22.84], [9.32, 6.32, 22.87], [3.59, 1.16, 23.34], [1.24, 2.08, 23.43], [5.69, 4.83, 23.87], [3.93, 7.04, 23.95], [6.84, 0.8, 24.27], [7.11, 3.1, 24.52], [7.44, 6.82, 24.66], [8.95, 4.45, 24.6], [2.96, 2.71, 24.85], [9.67, 6.46, 25.05], [3.56, 4.82, 25.54], [5.11, 2.59, 25.33], [5.38, 6.34, 25.55], [3.19, 0.75, 25.88], [1.03, 2.44, 25.95], [6.66, 4.64, 26.2], [3.4, 7.08, 26.52], [9.15, 5.87, 56.48], [3.79, 5.15, 55.62], [7.53, 4.26, 55.05], [3.65, 7.35, 53.67], [6.05, 6.64, 52.58], [2.09, 5.7, 51.91], [4.5, 5.01, 50.82], [7.05, 4.21, 49.36], [4.28, 7.19, 48.9], [6.61, 6.48, 47.88], [2.3, 5.67, 46.61], [4.64, 4.96, 45.6], [8.36, 4.08, 45.13], [4.42, 7.13, 43.67], [6.84, 6.41, 42.59], [2.87, 5.53, 41.94], [5.29, 4.79, 40.85], [7.84, 4.0, 39.39], [5.07, 6.98, 38.94], [7.4, 6.26, 37.91], [3.09, 5.45, 36.64], [5.42, 4.75, 35.63], [0.21, 0.0, 35.16], [5.21, 6.92, 33.71], [7.59, 6.22, 32.55], [3.62, 5.32, 31.99], [5.96, 4.61, 30.79], [8.54, 3.78, 29.44], [5.87, 6.8, 28.88], [8.27, 6.12, 28.12], [7.93, 2.02, 56.48], [2.57, 1.29, 55.62], [6.31, 0.4, 55.05], [2.43, 3.49, 53.67], [4.83, 2.78, 52.58], [0.87, 1.84, 51.91], [3.28, 1.15, 50.82], [5.83, 0.35, 49.36], [3.06, 3.33, 48.9], [5.39, 2.62, 47.88], [1.08, 1.81, 46.61], [3.42, 1.11, 45.6], [7.14, 0.22, 45.13], [3.2, 3.27, 43.67], [5.62, 2.56, 42.59], [1.65, 1.67, 41.94], [4.06, 0.93, 40.85], [6.62, 0.14, 39.39], [3.84, 3.12, 38.94], [6.18, 2.41, 37.91], [1.86, 1.59, 36.64], [4.2, 0.89, 35.63], [1.43, 3.86, 35.16], [3.99, 3.06, 33.71], [6.37, 2.37, 32.53], [2.4, 1.46, 32.02], [4.8, 0.79, 30.88], [7.36, 0.02, 29.62], [4.55, 2.95, 28.95], [6.87, 2.18, 28.04]], "largest_force_eV_per_A": 0.044}, "run_times": ["structure search with the learned potential PET-MAD and D3 (156 atoms): 367 s on 16 vCPUs (AMD EPYC).", "r²SCAN+rVV10 potentials and edges of a bulk crystal in our DFT code, 2 runs (10 to 16 atoms): 5 to 6 s each on 16 vCPUs (AMD EPYC).", "HSE06 band edges of a bulk crystal in our DFT code, 2 runs (10 to 16 atoms): 9 to 19 s each on 16 vCPUs (AMD EPYC, Intel Xeon).", "r²SCAN+rVV10 relaxation of a slab in our DFT code, 3 runs (60 to 156 atoms): 54 to 368 s each on 16 vCPUs (AMD EPYC).", "r²SCAN+rVV10 single point of a slab in our DFT code, 3 runs (60 to 156 atoms): 72 to 602 s each on 16 vCPUs (AMD EPYC, Intel Xeon)."]}